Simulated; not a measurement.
{"series": "A film of ZrO₂, 8 cation planes thick, at the polar bulk's lattice, between Mo(110) electrodes", "what_changes": "the film's phase, on a face of the fluorite's cube", "about": "These values are gathered from the members' own records, and the series may have further members that aren't given here. A pair of members is compared in the methods that have both. The methods disagree on it if two put it in opposite orders, each by more than any stated margin, and it's otherwise too close to tell if one is within that margin. Signs are counted likewise. A percentage is null where the mean size is within the margin. Agreement between methods doesn't show that they're right.", "quantities": [{"quantity": "the mean of the two faces' electron barriers, with HSE06's band edges, in eV", "methods_and_checks": ["Each is a shorted, periodic stack at 0 K, relaxed in r²SCAN+rVV10 in VASP from one domain, with interfaces that the learned potential PET-MAD proposed. The other methods are single points on that structure. The electrodes are strained onto the film, by amounts and in cells that can differ between members. An alloy is one ordered arrangement. A stack with an electrode of pure Fe, Co or Ni has collinear spin, and any other has no spin, even if it's magnetic. A barrier is the distance from the Fermi level to the film's band edge, extrapolated to its outermost cations along the straight line of the electrostatic potential at its middle's atoms, whose slope is the field. In a polar (001) fluorite that line is fitted with a tail from each face, which falls to 31% a plane, so its field is the one that the middle would have without the faces' distortions. The values with HSE06's edges are r²SCAN+rVV10's, moved by HSE06's shift of the edge in the film's bulk, so for one bulk their changes are r²SCAN+rVV10's own. These ideal interfaces miss our marks against measured ones, which are rough, oxidised and full of defects. Our 52 barriers with HSE06's edges are a mean of 0.6 eV (28%) off, counting three that we couldn't calculate as wholly wrong, and their changes between electrodes 0.47 eV (94%), with 71% of signs right. In GaN the Fermi level always came out too near the valence band, by up to 1.2 eV. In our own tests, HSE06 in the whole stack differed from its edges alone by a mean of 0.15 eV, and by up to 0.7 (25%). An electrode twice as thick moved two stacks' barriers by up to 0.07 eV (3%), and Quantum ESPRESSO matched VASP's PBEsol barriers to a mean of 0.01 eV (under 1%). Faces of nearly the same energy can have very different barriers, and the search can miss a lower one. Between HfO₂, Hf₀.₅Zr₀.₅O₂ and ZrO₂ on one electrode, beyond the usual shift between those films, 30% of the barriers differed by over 0.25 eV (14% of their mean), and the worst by 2.5 eV, which can reverse the change on switching. So such a difference may come from the face that was found, and not from the film or electrode."], "members": [{"member": "monoclinic (P2₁/c)", "note": "The film is reconstructed at a face, which can move a barrier by several tenths of an eV.", "HSE06's edges on r²SCAN+rVV10's line-up": 1.32}, {"member": "polar (Pca2₁)", "note": "The film is reconstructed at a face, which can move a barrier by several tenths of an eV.", "HSE06's edges on r²SCAN+rVV10's line-up": 1.81}, {"member": "tetragonal (P4₂/nmc)", "HSE06's edges on r²SCAN+rVV10's line-up": 1.31}]}, {"quantity": "the mean of the two faces' electron barriers, in eV", "methods_and_checks": ["Each is a shorted, periodic stack at 0 K, relaxed in r²SCAN+rVV10 in VASP from one domain, with interfaces that the learned potential PET-MAD proposed. The other methods are single points on that structure. The electrodes are strained onto the film, by amounts and in cells that can differ between members. An alloy is one ordered arrangement. A stack with an electrode of pure Fe, Co or Ni has collinear spin, and any other has no spin, even if it's magnetic. A barrier is the distance from the Fermi level to the film's band edge, extrapolated to its outermost cations along the straight line of the electrostatic potential at its middle's atoms, whose slope is the field. In a polar (001) fluorite that line is fitted with a tail from each face, which falls to 31% a plane, so its field is the one that the middle would have without the faces' distortions. These ideal interfaces miss our marks against measured ones, which are rough, oxidised and full of defects. Our 52 barriers with HSE06's edges are a mean of 0.6 eV (28%) off, counting three that we couldn't calculate as wholly wrong, and their changes between electrodes 0.47 eV (94%), with 71% of signs right. In GaN the Fermi level always came out too near the valence band, by up to 1.2 eV. In our own tests, HSE06 in the whole stack differed from its edges alone by a mean of 0.15 eV, and by up to 0.7 (25%). An electrode twice as thick moved two stacks' barriers by up to 0.07 eV (3%), and Quantum ESPRESSO matched VASP's PBEsol barriers to a mean of 0.01 eV (under 1%). Faces of nearly the same energy can have very different barriers, and the search can miss a lower one. Between HfO₂, Hf₀.₅Zr₀.₅O₂ and ZrO₂ on one electrode, beyond the usual shift between those films, 30% of the barriers differed by over 0.25 eV (14% of their mean), and the worst by 2.5 eV, which can reverse the change on switching. So such a difference may come from the face that was found, and not from the film or electrode."], "members": [{"member": "monoclinic (P2₁/c)", "note": "The film is reconstructed at a face, which can move a barrier by several tenths of an eV.", "r²SCAN+rVV10": 0.93, "PBEsol": 0.73, "LDA": 0.68, "RPBE": 0.8, "TASK": 1.25}, {"member": "polar (Pca2₁)", "note": "The film is reconstructed at a face, which can move a barrier by several tenths of an eV.", "r²SCAN+rVV10": 1.4, "PBEsol": 1.17, "LDA": 1.13, "RPBE": 1.22, "TASK": 1.69}, {"member": "tetragonal (P4₂/nmc)", "r²SCAN+rVV10": 0.88, "PBEsol": 0.68, "LDA": 0.64, "RPBE": 0.73, "TASK": 1.09}], "agreement": {"margin": 0.05, "all methods": {"on_each_member's_sign": {"agree": 3, "disagree": 0}, "on_each_pair's_order": {"agree": 2, "disagree": 0, "too_close_to_tell": 1}}, "PBEsol against r²SCAN+rVV10": {"on_each_member's_sign": {"agree": 3, "disagree": 0}, "on_each_pair's_order": {"agree": 2, "disagree": 0, "too_close_to_tell": 1}, "mean_difference": -0.21, "mean_absolute_difference_as_percent_of_the_mean_size": 19.6, "mean_absolute_difference_in_changes_between_members_as_percent_of_their_mean_size": 5.8}, "LDA against r²SCAN+rVV10": {"on_each_member's_sign": {"agree": 3, "disagree": 0}, "on_each_pair's_order": {"agree": 2, "disagree": 0, "too_close_to_tell": 1}, "mean_difference": -0.253, "mean_absolute_difference_as_percent_of_the_mean_size": 23.7, "mean_absolute_difference_in_changes_between_members_as_percent_of_their_mean_size": 5.8}, "RPBE against r²SCAN+rVV10": {"on_each_member's_sign": {"agree": 3, "disagree": 0}, "on_each_pair's_order": {"agree": 2, "disagree": 0, "too_close_to_tell": 1}, "mean_difference": -0.153, "mean_absolute_difference_as_percent_of_the_mean_size": 14.3, "mean_absolute_difference_in_changes_between_members_as_percent_of_their_mean_size": 9.6}, "TASK against r²SCAN+rVV10": {"on_each_member's_sign": {"agree": 3, "disagree": 0}, "on_each_pair's_order": {"agree": 2, "disagree": 0, "too_close_to_tell": 1}, "mean_difference": 0.273, "mean_absolute_difference_as_percent_of_the_mean_size": 25.5, "mean_absolute_difference_in_changes_between_members_as_percent_of_their_mean_size": 21.2}}}, {"quantity": "the energy over the polar capacitor's, in meV per formula unit", "methods_and_checks": ["Each is a shorted, periodic stack at 0 K, relaxed in r²SCAN+rVV10 in VASP from one domain, with interfaces that the learned potential PET-MAD proposed. The other methods are single points on that structure. The electrodes are strained onto the film, by amounts and in cells that can differ between members. An alloy is one ordered arrangement. A stack with an electrode of pure Fe, Co or Ni has collinear spin, and any other has no spin, even if it's magnetic. These energies have no measured values to be checked against. Faces of nearly the same energy can have very different barriers, and the search can miss a lower one. Between HfO₂, Hf₀.₅Zr₀.₅O₂ and ZrO₂ on one electrode, beyond the usual shift between those films, 30% of the barriers differed by over 0.25 eV (14% of their mean), and the worst by 2.5 eV, which can reverse the change on switching. So such a difference may come from the face that was found, and not from the film or electrode."], "members": [{"member": "monoclinic (P2₁/c)", "note": "The film is reconstructed at a face, which can move a barrier by several tenths of an eV.", "r²SCAN+rVV10": -6.93, "PBEsol": -20.56, "LDA": -7.13, "RPBE": -67.31}, {"member": "tetragonal (P4₂/nmc)", "r²SCAN+rVV10": 31.63, "PBEsol": 31.2, "LDA": 21.75, "RPBE": 50.54}], "agreement": {"margin": 3.0, "all methods": {"on_each_member's_sign": {"agree": 2, "disagree": 0}, "on_each_pair's_order": {"agree": 1, "disagree": 0}}, "PBEsol against r²SCAN+rVV10": {"on_each_member's_sign": {"agree": 2, "disagree": 0}, "on_each_pair's_order": {"agree": 1, "disagree": 0}, "mean_difference": -7.03, "mean_absolute_difference_as_percent_of_the_mean_size": 36.5, "mean_absolute_difference_in_changes_between_members_as_percent_of_their_mean_size": 34.2}, "LDA against r²SCAN+rVV10": {"on_each_member's_sign": {"agree": 2, "disagree": 0}, "on_each_pair's_order": {"agree": 1, "disagree": 0}, "mean_difference": -5.04, "mean_absolute_difference_as_percent_of_the_mean_size": 26.1, "mean_absolute_difference_in_changes_between_members_as_percent_of_their_mean_size": 25.1}, "RPBE against r²SCAN+rVV10": {"on_each_member's_sign": {"agree": 2, "disagree": 0}, "on_each_pair's_order": {"agree": 1, "disagree": 0}, "mean_difference": -20.7, "mean_absolute_difference_as_percent_of_the_mean_size": 205.6, "mean_absolute_difference_in_changes_between_members_as_percent_of_their_mean_size": 205.6}}}]}